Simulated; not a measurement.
{"material": "amorphous Si₆₄Sc₂₂La₁₄ oxynitride with 27% N", "family": "silicate, aluminate and oxynitride glasses", "design": {"Al": 0, "Mg": 0, "Sr": 0, "La": 14, "Y": 0, "Sc": 22, "Ta": 0, "Ti": 0, "nitrogen": 27}, "nominal_atomic_percent": {"Si": 24.58, "Sc": 8.45, "La": 5.38, "O": 44.96, "N": 16.63}, "method": "One small cell of this glass, which a learned potential quenched from the melt. r²SCAN in the DFT code relaxed the atoms without spin, in a cell whose volume the potential had set, and HSE06 was run on the result. A gap lies between a cell's highest filled and lowest empty levels at Γ, so tail and defect states count. The formation energy is from the elements' crystals and O₂ and N₂ molecules, with no correction. The quench is many orders of magnitude faster than any real melt's, and the glass has no hydrogen or pores, so a deposited film may be denser or lighter. This composition may crystallise, unmix or lose nitrogen when it is really melted.", "check_against_measurements": "None of these values has been checked against measurements.", "atoms_in_the_cell": {"La": 4, "N": 13, "O": 35, "Sc": 7, "Si": 19}, "shows_crystalline_order": false, "formation_energy_ev_per_atom": -2.668, "r2scan_gap_ev": 2.964, "hse06_gap_ev": 4.56, "relaxation": {"converged": true, "steps": 7, "energy_change_ev": -0.117, "largest_force_left_ev_per_angstrom": 0.047}, "structure_from_the_learned_potential": {"cubic_cell_side_angstrom": 10.08, "positions_angstrom": {"La": [[1.019, 7.947, 2.182], [7.409, 9.408, 9.23], [5.18, 3.451, 3.723], [9.572, 3.465, 8.511]], "N": [[5.11, 9.707, 3.436], [1.236, 2.434, 0.377], [8.987, 9.02, 2.739], [5.45, 0.273, 0.53], [3.019, 6.81, 7.535], [0.418, 1.17, 2.811], [7.902, 9.866, 6.733], [5.057, 8.768, 8.403], [3.95, 2.872, 6.564], [3.972, 8.35, 0.996], [8.669, 1.952, 0.533], [4.146, 8.911, 5.777], [2.682, 0.155, 9.274]], "O": [[7.988, 7.296, 9.578], [2.928, 2.455, 2.874], [6.17, 2.333, 8.352], [1.765, 4.282, 6.291], [1.901, 5.579, 2.522], [7.973, 5.271, 7.84], [6.542, 3.077, 1.73], [3.654, 2.759, 9.798], [6.266, 1.645, 5.83], [9.13, 5.154, 5.054], [8.676, 6.472, 2.708], [5.882, 5.61, 9.55], [8.773, 2.462, 6.655], [0.29, 9.907, 0.38], [6.563, 8.06, 1.869], [0.025, 9.687, 5.157], [8.92, 3.858, 2.626], [3.408, 7.529, 3.436], [7.158, 7.78, 4.488], [3.716, 5.195, 4.606], [2.428, 9.879, 3.637], [6.884, 5.017, 3.985], [0.706, 5.595, 8.341], [1.77, 1.843, 5.167], [8.154, 1.08, 4.353], [8.195, 4.608, 0.22], [1.42, 7.79, 9.625], [1.687, 2.199, 7.854], [2.803, 5.587, 10.003], [1.409, 6.8, 4.686], [9.212, 7.476, 6.499], [0.288, 9.456, 7.844], [4.389, 4.648, 1.879], [5.437, 6.73, 6.591], [5.98, 4.215, 6.325]], "Sc": [[2.565, 3.943, 1.359], [3.997, 5.111, 6.593], [7.23, 5.906, 6.001], [0.501, 5.968, 6.227], [4.568, 6.268, 0.768], [5.54, 2.312, 0.142], [6.142, 9.372, 5.283]], "Si": [[2.302, 2.754, 6.404], [3.728, 9.0, 4.157], [1.939, 1.397, 3.603], [2.639, 6.135, 3.874], [4.339, 7.882, 7.138], [8.093, 3.334, 1.313], [9.415, 9.061, 6.519], [8.453, 5.084, 3.583], [5.571, 2.734, 6.907], [5.274, 9.177, 1.841], [7.799, 7.869, 2.983], [7.476, 5.791, 9.31], [4.203, 9.401, 9.712], [1.201, 9.357, 9.184], [7.922, 1.324, 5.977], [2.377, 1.864, 9.338], [0.093, 1.389, 1.091], [2.017, 6.416, 8.839], [9.403, 0.192, 3.756]]}}, "structure_relaxed_by_dft": {"cubic_cell_side_angstrom": 10.08, "positions_angstrom": {"La": [[1.047, 8.0, 2.152], [7.359, 9.35, 9.196], [5.169, 3.428, 3.714], [9.575, 3.436, 8.536]], "N": [[5.105, 9.718, 3.428], [1.265, 2.422, 0.375], [8.971, 9.027, 2.721], [5.439, 0.284, 0.518], [2.999, 6.811, 7.521], [0.424, 1.155, 2.809], [7.922, 9.872, 6.726], [5.058, 8.742, 8.411], [3.949, 2.851, 6.557], [3.973, 8.343, 0.986], [8.696, 1.968, 0.572], [4.183, 8.892, 5.769], [2.701, 0.163, 9.26]], "O": [[7.988, 7.257, 9.583], [2.925, 2.454, 2.882], [6.187, 2.309, 8.342], [1.799, 4.291, 6.293], [1.894, 5.587, 2.537], [7.964, 5.239, 7.849], [6.541, 3.049, 1.731], [3.68, 2.775, 9.738], [6.276, 1.641, 5.82], [9.089, 5.202, 5.072], [8.643, 6.475, 2.701], [5.887, 5.581, 9.579], [8.791, 2.475, 6.645], [0.303, 9.922, 0.356], [6.539, 8.058, 1.862], [0.015, 9.679, 5.124], [8.902, 3.867, 2.664], [3.376, 7.54, 3.431], [7.159, 7.817, 4.489], [3.723, 5.2, 4.591], [2.432, 9.882, 3.642], [6.861, 5.031, 3.989], [0.715, 5.573, 8.368], [1.762, 1.848, 5.173], [8.144, 1.087, 4.349], [8.191, 4.585, 0.233], [1.422, 7.813, 9.61], [1.679, 2.226, 7.861], [2.793, 5.611, 10.019], [1.405, 6.783, 4.72], [9.288, 7.497, 6.56], [0.332, 9.521, 7.815], [4.378, 4.619, 1.863], [5.439, 6.713, 6.625], [5.969, 4.192, 6.333]], "Sc": [[2.571, 3.969, 1.378], [3.98, 5.084, 6.58], [7.183, 5.846, 6.029], [0.495, 5.965, 6.25], [4.569, 6.272, 0.755], [5.543, 2.327, 0.122], [6.151, 9.406, 5.251]], "Si": [[2.298, 2.754, 6.407], [3.736, 9.0, 4.163], [1.937, 1.398, 3.617], [2.625, 6.143, 3.888], [4.335, 7.868, 7.141], [8.091, 3.332, 1.344], [9.442, 9.084, 6.513], [8.43, 5.107, 3.599], [5.566, 2.705, 6.904], [5.259, 9.182, 1.831], [7.78, 7.874, 2.977], [7.47, 5.76, 9.32], [4.206, 9.406, 9.709], [1.216, 9.377, 9.157], [7.936, 1.337, 5.982], [2.4, 1.872, 9.326], [0.118, 1.389, 1.087], [2.009, 6.419, 8.834], [9.386, 0.196, 3.743]]}}, "run_times": ["a learned potential's quench at 7 K/ps in LAMMPS, 4 melts to a run, 4 runs (401 atoms): 4,277 to 4,994 s each on 4 vCPUs (AMD EPYC, Intel Xeon).", "a learned potential's quench of 6 small cells in LAMMPS (78 atoms): 323 s on 4 vCPUs (AMD EPYC).", "r²SCAN relaxation, 6 runs (78 to 81 atoms): 35 to 72 s each on 16 vCPUs (AMD EPYC, Intel Xeon).", "r²SCAN single point, 6 runs (78 to 81 atoms): 5 to 10 s each on 16 vCPUs (AMD EPYC).", "HSE06 single point, 6 runs (78 to 81 atoms): 11 to 25 s each on 16 vCPUs (AMD EPYC)."]}